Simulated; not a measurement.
{"material": "Cmc2₁ Si₂N₂O(110) on Pca2₁ ZrO₂(100)", "family": "junctions of semiconductors and insulators", "design": {"substrate": "ZrO2 Pca2_1", "film": "Si2N2O", "fit": 1}, "method": "One abrupt interface between two stoichiometric slabs in vacuum, at 0 K, with the film strained to the substrate. Indices are on the axes of each space group's standard setting. Each crystal was relaxed beforehand in r²SCAN+rVV10 in VASP. The learned potential PET-MAD ranked its faces and endings, and with D3 chose the arrangement, and but for magnetic metals and some other magnets set the film's thinning and inner displacements and each slab's far face, which DFT holds as they are. r²SCAN+rVV10 in our DFT code (PAW, 480 eV, dipole correction) relaxed up to 6 Å on each side of the interface, and the same atoms of each slab alone, for up to three pairs of endings. The values are those of the pair with the highest work of separation less the cost of its two cuts, which is the potential's less what the bare slabs gain in DFT. Band edges are those of the unstrained bulk crystals in HSE06, plus any spin–orbit shift from r²SCAN in VASP, lined up by the atoms' potentials in each slab's middle, and followed to the interface along any field there.", "check_against_measurements": {"summary": "The valence offsets were compared with published measurements on 103 pairs, whatever face was measured, and the conduction offsets on 40, many of them derived from measured gaps. They were 0.91 and 0.93 eV off (root mean square). Half of the valence offsets were within 0.38 eV, but 19 missed by over 1 eV, and the worst by 3.9 eV. Sorted afterwards, those with a face that is said to be made neutral by a partly filled plane, or with a warning of a field, did no better than predicting no change, and those with a gap of over 6 eV were about 1.2 eV off. The work and the dipole are unchecked. About a fifth of the library was added after this comparison: most of its magnets, ordered alloys and semimetals, every crystal of over 24 atoms, and those with Pr, Nd or a noble gas.", "properties": {"valence offset": {"bar": "missed, with a mean error in a change of 0.92 eV, against a bar of 0.35 and 1.76 for predicting no change", "least_change_taken_as_resolved": "0.95 eV"}, "conduction offset": {"bar": "missed, with a mean error in a change of 0.70 eV, against a bar of 0.35 and 1.42 for predicting no change", "least_change_taken_as_resolved": "0.95 eV"}}}, "warnings": ["Nothing tests how far the two crystals would react in time, or whether this interface could be grown. Other faces, endings or oxygen contents can give very different values."], "caution": "Some of these results are doubtful; see the notes after them.", "substrate": {"formula": "ZrO2", "space_group": "Pca2_1", "lattice_lengths_A": [5.272, 5.064, 5.085], "face": "(100)", "cells_in_the_ending": 1, "outer_planes_before_relaxing": "O, O at 0.5 Å, Zr at 1.1 Å, Zr at 1.4 Å (the cut goes through a plane of O₂, and leaves it partly filled, with O)", "on_the_relaxed_bare_face": "each element's outermost atom lies at a depth of 0.0 Å for O and 0.9 Å for Zr", "hse06_gap_eV": 5.5, "r2scan_rvv10_gap_without_spin_orbit_coupling_eV": 4.39, "spin_orbit_coupling_included": true, "bare_ionisation_energy_eV": 8.54, "bare_electron_affinity_eV": 3.04}, "film": {"formula": "Si2N2O", "space_group": "Cmc2_1", "lattice_lengths_A": [8.874, 5.489, 4.849], "face": "(110)", "cells_in_the_ending": 1, "outer_planes_before_relaxing": "SiN, O at 0.6 Å, N at 1.2 Å, Si₂ at 1.6 Å", "on_the_relaxed_bare_face": "each element's outermost atom lies at a depth of 0.0 Å for N, 0.4 Å for Si and 0.5 Å for O", "note": "The lattice lengths are the unstrained crystal's, and the bare levels the strained film's.", "hse06_gap_eV": 6.65, "r2scan_rvv10_gap_without_spin_orbit_coupling_eV": 5.54, "spin_orbit_coupling_included": false, "bare_ionisation_energy_eV": 7.82, "bare_electron_affinity_eV": 1.17}, "fit": "1 cell of Si₂N₂O(110) on 1 of ZrO₂(100), with [001] along [010], in 25.8 Å² and 82 atoms; the film is strained by +4.4% and −2.5% in the plane and +0.1% along its normal", "values": {"valence_offset_eV": 1.38, "conduction_offset_eV": 2.53, "work_of_separation_J_per_m2": 2.68, "shortest_distance_across_A": 1.66, "interface_dipole_eV": 0.66, "alignment": "staggered (type II), with the lower conduction edge in ZrO₂ and the higher valence edge in Si₂N₂O"}, "standard_errors": {}, "definitions": {"valence_offset_eV": "The film's valence edge less the substrate's.", "conduction_offset_eV": "The film's conduction edge less the substrate's.", "work_of_separation_J_per_m2": "The energy to part the interface into two relaxed slabs, with the film still strained.", "shortest_distance_across_A": "The shortest distance between an atom of the substrate and one of the film.", "interface_dipole_eV": "How far joining raises the film's levels against the substrate's, from where a common vacuum level puts them."}, "search": ["the learned potential PET-MAD, with D3's dispersion, relaxed 32 placings, and has a work of separation of 2.73 J/m² for this one", "ZrO₂ ends, before relaxing and in one cell of its face, in O, O at 0.5 Å, Zr at 1.1 Å, Zr at 1.4 Å (the cut goes through a plane of O₂, and leaves it partly filled, with O)", "Si₂N₂O ends, before relaxing and in one cell of its face, in SiN, O at 0.6 Å, N at 1.2 Å, Si₂ at 1.6 Å"], "other_endings": [], "bonding": "shortest distance across 1.66 Å (Si–O, the film's atom first); contacts within 1.17 times their covalent radii and 0.7 Å of both atoms' shortest: Si–O 3.9 per nm² at 1.66 Å, N–Zr 3.9 per nm² at 2.17 Å", "structure": {"cell_A": [[5.064, 0.0, 0.0], [0.0, 5.085, 0.0], [0.0, 0.0, 50.4]], "symbols": "O O Zr Zr O O O O Zr Zr O O O O Zr Zr O O O O Zr Zr O O O O Zr Zr O O O O Zr Zr O O O O Zr Zr O O N Si O N Si Si N O Si N N Si O N Si Si N O Si N N Si O N Si Si N O Si N N Si O N Si Si N O Si N", "substrate_atoms": 42, "positions_from_the_learned_potential_A": [[0.03, 3.84, 7.05], [2.51, 1.14, 7.23], [1.22, 2.55, 8.0], [3.83, 5.04, 8.16], [2.74, 3.48, 8.86], [0.1, 1.27, 9.11], [0.11, 3.8, 9.65], [2.77, 0.86, 9.98], [3.85, 2.54, 10.6], [1.19, 5.06, 10.89], [2.21, 3.31, 11.48], [4.89, 1.26, 11.9], [4.88, 3.8, 12.22], [2.17, 0.71, 12.69], [1.18, 2.55, 13.23], [3.88, 0.01, 13.55], [2.89, 3.25, 14.09], [0.19, 1.27, 14.62], [0.19, 3.81, 14.8], [2.89, 0.71, 15.33], [3.88, 2.55, 15.86], [1.18, 0.01, 16.19], [2.17, 3.25, 16.72], [4.87, 1.27, 17.25], [4.87, 3.81, 17.44], [2.17, 0.71, 17.96], [1.18, 2.55, 18.5], [3.88, 0.01, 18.82], [2.89, 3.25, 19.36], [0.17, 1.25, 19.86], [0.21, 3.78, 20.14], [2.78, 0.84, 20.55], [3.9, 2.5, 21.13], [1.19, 5.06, 21.46], [2.56, 3.64, 22.09], [4.74, 1.05, 22.43], [0.01, 3.55, 22.89], [2.07, 0.86, 23.29], [0.75, 2.09, 24.2], [3.62, 4.76, 23.76], [2.69, 3.22, 24.81], [4.7, 0.68, 25.01], [3.11, 2.05, 43.35], [4.63, 1.72, 42.96], [0.14, 0.24, 42.87], [0.6, 2.83, 42.26], [2.32, 2.61, 42.0], [4.83, 4.23, 41.68], [3.12, 4.07, 41.4], [2.44, 1.57, 40.73], [2.29, 0.02, 40.28], [0.57, 4.71, 40.23], [3.11, 4.94, 38.77], [4.82, 4.58, 38.7], [5.04, 3.08, 38.15], [0.58, 0.56, 37.61], [2.29, 0.33, 37.31], [4.82, 1.95, 37.01], [3.11, 1.73, 36.71], [2.51, 4.29, 36.17], [2.29, 2.78, 35.62], [0.57, 2.42, 35.56], [3.11, 2.67, 34.1], [4.82, 2.31, 34.03], [5.04, 0.81, 33.48], [0.58, 3.37, 32.94], [2.29, 3.14, 32.64], [4.82, 4.77, 32.34], [3.11, 4.54, 32.04], [2.51, 2.02, 31.5], [2.29, 0.51, 30.94], [0.58, 0.14, 30.89], [3.11, 0.41, 29.43], [4.83, 0.05, 29.35], [5.04, 3.64, 28.78], [0.59, 1.13, 28.3], [2.29, 0.93, 27.99], [4.84, 2.51, 27.63], [3.12, 2.32, 27.42], [2.52, 4.91, 26.8], [2.23, 3.37, 26.39], [0.62, 2.92, 26.22]], "relaxed_positions_A": [[0.03, 3.84, 7.05], [2.51, 1.14, 7.23], [1.22, 2.55, 8.0], [3.83, 5.04, 8.16], [2.74, 3.48, 8.86], [0.1, 1.27, 9.11], [0.11, 3.8, 9.65], [2.77, 0.86, 9.98], [3.85, 2.54, 10.6], [1.19, 5.06, 10.89], [2.21, 3.31, 11.48], [4.89, 1.26, 11.9], [4.88, 3.8, 12.22], [2.17, 0.71, 12.69], [1.18, 2.55, 13.23], [3.88, 0.01, 13.55], [2.89, 3.25, 14.09], [0.19, 1.27, 14.62], [0.19, 3.81, 14.8], [2.89, 0.71, 15.33], [3.88, 2.55, 15.86], [1.18, 0.01, 16.19], [2.17, 3.25, 16.72], [4.87, 1.27, 17.25], [4.87, 3.81, 17.44], [2.17, 0.71, 17.96], [1.18, 2.55, 18.5], [3.88, 0.01, 18.82], [2.89, 3.25, 19.36], [0.18, 1.25, 19.85], [0.2, 3.79, 20.13], [2.79, 0.83, 20.54], [3.91, 2.49, 21.14], [1.21, 5.05, 21.47], [2.57, 3.63, 22.09], [4.75, 1.05, 22.42], [0.02, 3.55, 22.88], [2.09, 0.86, 23.28], [0.77, 2.09, 24.19], [3.63, 4.75, 23.77], [2.71, 3.19, 24.8], [4.74, 0.67, 24.99], [3.12, 2.04, 43.33], [4.64, 1.7, 42.95], [0.15, 0.22, 42.85], [0.61, 2.81, 42.25], [2.33, 2.6, 41.98], [4.84, 4.22, 41.67], [3.13, 4.05, 41.39], [2.45, 1.55, 40.71], [2.3, 0.0, 40.27], [0.58, 4.69, 40.21], [3.12, 4.93, 38.75], [4.83, 4.57, 38.69], [5.05, 3.06, 38.14], [0.59, 0.54, 37.6], [2.3, 0.31, 37.3], [4.83, 1.93, 37.0], [3.12, 1.71, 36.7], [2.52, 4.27, 36.16], [2.3, 2.77, 35.6], [0.58, 2.4, 35.54], [3.12, 2.65, 34.08], [4.83, 2.29, 34.02], [5.05, 0.79, 33.46], [0.59, 3.35, 32.92], [2.3, 3.13, 32.62], [4.83, 4.75, 32.32], [3.12, 4.52, 32.02], [2.52, 2.0, 31.48], [2.3, 0.49, 30.93], [0.59, 0.13, 30.87], [3.12, 0.39, 29.4], [4.84, 0.03, 29.34], [5.06, 3.63, 28.76], [0.6, 1.11, 28.26], [2.3, 0.91, 27.97], [4.85, 2.49, 27.61], [3.13, 2.31, 27.4], [2.54, 4.91, 26.76], [2.24, 3.37, 26.38], [0.62, 2.92, 26.19]], "largest_force_eV_per_A": 0.057}, "notes_on_the_results": {"warnings": ["ZrO₂'s bare levels, and so the dipole, are those of its partly filled plane, and may be far from a real surface's. So may the line-up, where the crystals hardly bond."]}, "run_times": ["structure search with the learned potential PET-MAD and D3 (82 atoms): 221 s on 16 vCPUs (Intel Xeon).", "r²SCAN+rVV10 potentials and edges of a bulk crystal in our DFT code, 2 runs (10 to 12 atoms): 8 to 12 s each on 16 vCPUs (AMD EPYC, Intel Xeon).", "HSE06 band edges of a bulk crystal in our DFT code, 2 runs (10 to 12 atoms): 7 to 8 s each on 16 vCPUs (AMD EPYC).", "r²SCAN+rVV10 relaxation of a slab in our DFT code, 3 runs (40 to 82 atoms): 24 to 206 s each on 16 vCPUs (AMD EPYC, Intel Xeon).", "r²SCAN+rVV10 single point of a slab in our DFT code, 3 runs (40 to 82 atoms): 13 to 50 s each on 16 vCPUs (AMD EPYC, Intel Xeon)."]}